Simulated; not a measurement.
{"material": "LaRhC2", "space_group": "P4_1 (76)", "method": "Plane-wave PAW DFT, on a perfect, fully ordered crystal, which may really be disordered, or stable only at another pressure or temperature. The main method, r²SCAN, relaxed it at 0 K within its space group, and searched its primitive cell for a lower electronic or magnetic state.", "no_result": "In r²SCAN it has a gap, of 0.0077 eV on its k-mesh, and no Fermi surface was found, so no Hall coefficient was calculated.", "structure_in_r²SCAN": {"conventional_cell": {"lengths_A": [3.9814, 3.9814, 15.3177], "angles_deg": [90.0, 90.0, 90.0]}, "primitive_vectors_A": [[3.9814, 0.0, 0.0], [0.0, 3.9814, 0.0], [0.0, 0.0, 15.3177]], "fractional_sites": [["La", 0.1509, 0.1505, 0.0], ["La", 0.8491, 0.8495, 0.5], ["La", 0.8495, 0.1509, 0.25], ["La", 0.1505, 0.8491, 0.75], ["Rh", 0.3401, 0.3509, 0.5938], ["Rh", 0.6599, 0.6491, 0.0938], ["Rh", 0.6491, 0.3401, 0.8438], ["Rh", 0.3509, 0.6599, 0.3438], ["C", 0.1559, 0.6555, 0.1373], ["C", 0.8441, 0.3445, 0.6373], ["C", 0.3445, 0.1559, 0.3873], ["C", 0.6555, 0.8441, 0.8873], ["C", 0.3319, 0.3518, 0.4589], ["C", 0.6681, 0.6482, 0.9589], ["C", 0.6482, 0.3319, 0.7089], ["C", 0.3518, 0.6681, 0.2089]]}, "run_times": ["r²SCAN relaxation of the crystal, with a search for lower electronic states, in the DFT code (16 atoms): 683 s on 32 vCPUs (AMD EPYC 9755).", "r²SCAN Fermi sheets at 0 K, with their orbits in a magnetic field, in the DFT code (16 atoms): 377 s on 16 vCPUs (Intel Xeon)."]}